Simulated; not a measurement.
{"series": "Wet etching by HF₂⁻, with 3 further water molecules: MO(OH)₂–OMO(OH)₂", "what_changes": "the element M", "about": "These values are gathered from the members' own records, and the series may have further members that aren't given here. A pair of members is compared in the methods that have both. The methods disagree on it if two put it in opposite orders, each by more than any stated margin, and it's otherwise too close to tell if one is within that margin. Signs are counted likewise. A percentage is null where the mean size is within the margin. Agreement between methods doesn't show that they're right.", "quantities": [{"quantity": "the free-energy barrier at 25 °C, in kJ/mol, as the largest rise from the separate reactants, their complex or an intermediate", "methods_and_checks": ["Each cluster is a free molecule, whose name gives the bond that breaks after a dash, or as atoms 1 and 2 of its SMILES, and one step's rate isn't a film's etch rate. The functionals' values are def2-TZVPD single points by PySCF 2.15.1, in SMD water unless another continuum is named, on B3LYP-D4's structures, which a learned potential proposed, and with B3LYP-D4's vibrations. Any CCSD(T) is Psi4 1.11's DLPNO, with MP2's correction to the basis limit and ωB97M-V's solvation. The separate reactants are the cluster alone, and the etchant with its waters, each at 1 mol/L but for water, which is pure. Every method's barrier is along the path whose top is the lowest found by ωB97M-V, though it may start from a minimum beside that path, and every method's highest free energy is on that same path, which needn't be the lowest by the other methods. These calculations missed their check against measurements. ωB97M-V's barriers are 13 kJ/mol (17%) off on average for molecules in water, and order 49 of 53 clearly different pairs rightly, but its differences are about as far off as the measured ones are large. Against films' etch rates it's 27 kJ/mol (30%) off for Si, Ge and their compounds, and 44 (54%) too low for metals' oxides. It orders only 24 of 35 clear pairs of films rightly, and wrongly makes nitride faster than silica in dilute HF, and Ge slower than Si in H₂O₂.", "A metal starts with at most four neighbours here, fewer than it has in many solids, and so may react far more easily than its film. Its levels include its uptake of water, which is taken to be fast, so they aren't like for like with a nonmetal's. It can take up only the case's own few waters, which it shares with any second metal, so it may still have too few."], "members": [{"member": "VO(OH)₂–OVO(OH)₂", "note": "Binding first. Its record lists a doubt.", "ωB97M-V": 38.4, "PBE0-D3(BJ)": 43.0, "r²SCAN-D4": 32.5, "LC-ωPBE-D3(BJ)": 45.7, "ωB97M-V in C-PCM": 33.5}, {"member": "NbO(OH)₂–ONbO(OH)₂", "note": "Binding first. Its record lists a doubt.", "ωB97M-V": 50.8, "PBE0-D3(BJ)": 45.7, "r²SCAN-D4": 50.7, "LC-ωPBE-D3(BJ)": 48.9, "ωB97M-V in C-PCM": 64.0}, {"member": "TaO(OH)₂–OTaO(OH)₂", "note": "Binding first.", "ωB97M-V": 68.8, "PBE0-D3(BJ)": 60.0, "r²SCAN-D4": 60.8, "LC-ωPBE-D3(BJ)": 67.5, "ωB97M-V in C-PCM": 81.1}], "agreement": {"margin": 4.0, "all methods": {"on_each_member's_sign": {"agree": 3, "disagree": 0}, "on_each_pair's_order": {"agree": 2, "disagree": 0, "too_close_to_tell": 1}}, "PBE0-D3(BJ) against ωB97M-V": {"on_each_member's_sign": {"agree": 3, "disagree": 0}, "on_each_pair's_order": {"agree": 2, "disagree": 0, "too_close_to_tell": 1}, "mean_difference": -3.1, "mean_absolute_difference_as_percent_of_the_mean_size": 11.7, "mean_absolute_difference_in_changes_between_members_as_percent_of_their_mean_size": 44.1}, "r²SCAN-D4 against ωB97M-V": {"on_each_member's_sign": {"agree": 3, "disagree": 0}, "on_each_pair's_order": {"agree": 3, "disagree": 0}, "mean_difference": -4.67, "mean_absolute_difference_as_percent_of_the_mean_size": 8.9, "mean_absolute_difference_in_changes_between_members_as_percent_of_their_mean_size": 26.0}, "LC-ωPBE-D3(BJ) against ωB97M-V": {"on_each_member's_sign": {"agree": 3, "disagree": 0}, "on_each_pair's_order": {"agree": 2, "disagree": 0, "too_close_to_tell": 1}, "mean_difference": 1.37, "mean_absolute_difference_as_percent_of_the_mean_size": 6.6, "mean_absolute_difference_in_changes_between_members_as_percent_of_their_mean_size": 30.3}, "ωB97M-V in C-PCM against ωB97M-V": {"on_each_member's_sign": {"agree": 3, "disagree": 0}, "on_each_pair's_order": {"agree": 3, "disagree": 0}, "mean_difference": 6.87, "mean_absolute_difference_as_percent_of_the_mean_size": 19.2, "mean_absolute_difference_in_changes_between_members_as_percent_of_their_mean_size": 59.5}}}, {"quantity": "the path's highest free energy above the separate reactants at 25 °C, in kJ/mol", "methods_and_checks": ["Each cluster is a free molecule, whose name gives the bond that breaks after a dash, or as atoms 1 and 2 of its SMILES, and one step's rate isn't a film's etch rate. The functionals' values are def2-TZVPD single points by PySCF 2.15.1, in SMD water unless another continuum is named, on B3LYP-D4's structures, which a learned potential proposed, and with B3LYP-D4's vibrations. Any CCSD(T) is Psi4 1.11's DLPNO, with MP2's correction to the basis limit and ωB97M-V's solvation. The separate reactants are the cluster alone, and the etchant with its waters, each at 1 mol/L but for water, which is pure. Every method's barrier is along the path whose top is the lowest found by ωB97M-V, though it may start from a minimum beside that path, and every method's highest free energy is on that same path, which needn't be the lowest by the other methods. These calculations missed their check against measurements. ωB97M-V's barriers are 13 kJ/mol (17%) off on average for molecules in water, and order 49 of 53 clearly different pairs rightly, but its differences are about as far off as the measured ones are large. Against films' etch rates it's 27 kJ/mol (30%) off for Si, Ge and their compounds, and 44 (54%) too low for metals' oxides. It orders only 24 of 35 clear pairs of films rightly, and wrongly makes nitride faster than silica in dilute HF, and Ge slower than Si in H₂O₂.", "A metal starts with at most four neighbours here, fewer than it has in many solids, and so may react far more easily than its film. Its levels include its uptake of water, which is taken to be fast, so they aren't like for like with a nonmetal's. It can take up only the case's own few waters, which it shares with any second metal, so it may still have too few."], "members": [{"member": "VO(OH)₂–OVO(OH)₂", "ωB97M-V": 38.4, "PBE0-D3(BJ)": 43.0, "r²SCAN-D4": 26.7, "LC-ωPBE-D3(BJ)": 45.7, "ωB97M-V in C-PCM": 33.5}, {"member": "NbO(OH)₂–ONbO(OH)₂", "ωB97M-V": -17.6, "PBE0-D3(BJ)": -1.3, "r²SCAN-D4": -26.3, "LC-ωPBE-D3(BJ)": -9.1, "ωB97M-V in C-PCM": -44.3}, {"member": "TaO(OH)₂–OTaO(OH)₂", "ωB97M-V": -42.8, "r²SCAN-D4": -48.1}]}]}